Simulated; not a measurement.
{"reaction": "Al(CH3O)(CH3)Cl + CH3OH → Al(CH3O)2Cl + CH4", "what": "Protolysis in the gas: the CH3O of CH3OH takes the place of CH3 on Al, and that leaves with its H.", "about": "One reaction of two uncharged molecules in the gas. The first is a precursor for atomic layer or chemical vapour deposition, a fragment of one or the product of its earlier exchanges, and the other a co-reactant, etchant, by-product or radical that it may meet. Such reactions run where doses overlap, and are only analogues of those on a surface. The reaction was listed by rule, so the same pair may react faster in another way, and its molecules may never have been made. Each is taken as a monomer, though some, such as BH3 and many of Al's, dimerise. Formulas show which atoms are joined, and no multiple bonds.", "method": {"program": "PySCF 2.15.1, in Gaussian basis sets with density fitting. Elements beyond Kr have scalar-relativistic core potentials, and lighter ones no relativity.", "search": "The learned potential OrbMol-v2 searched each molecule's shapes, conformers and spins. It sought the path from random guesses with the bonds half made, and by drawing the free molecules together, and followed each saddle down on both sides. Isomers of one complex are taken to interconvert freely.", "structures": "The lowest few forms of each molecule and the lowest path's saddles were relaxed in ωB97X-D3(BJ), in def2-TZVP with def2-SVP on C and H. So were that path's intermediates, and the reactants' complex and the deepest one where the potential binds them by over 34 kJ/mol, in one whole spin. That functional also gave the harmonic vibrations (by finite differences), the dipoles, the Mayer bond orders and the Hirshfeld charges, whose free atoms are spherical, spin-restricted Hartree–Fock ones.", "energies": "Single points on those structures in def2-TZVPD, with no counterpoise correction. ωB97M-V is the main method, and each molecule has the spin that is lowest in it. Open shells are unrestricted, and so is a singlet saddle, pair's complex or molecule with a partly filled d shell, where ωB97X-D3(BJ) finds that lower. Those states were tested for stability only in that functional, from which the others start. The d⁰ molecules of Cr, Ru and Os were tested too, unless a doubt says otherwise, but are taken as open shells only where all four functionals prefer that by 8 kJ/mol or more, since exact exchange favours it. Other singlet molecules are restricted and untested. r²SCAN has no exact exchange, and usually puts barriers too low. Spin–orbit coupling is left out, but for the levels of free O, OH and halogen atoms, which are from separate first-order PBE0 runs in our DFT code.", "CCSD(T)": "On restricted Hartree–Fock orbitals with a frozen core, in def2-TZVPP, plus MP2's change on going to def2-QZVPP. It isn't extrapolated to a complete basis. Transition metals' outer s and p shells, and the d shells of Ga to Br and In to I, are correlated in these valence bases with no counterpoise correction, which overbinds their saddles and complexes (by up to 26 kJ/mol, or 39%, in a few tests in MP2).", "thermal_terms": "Ideal gases at 1 bar, of rigid rotors with unscaled harmonic vibrations, each in one conformer. The entropy of modes under about 100 cm⁻¹ is damped by Grimme's formula. All the methods share these terms.", "rates": "Transition-state theory from the free reactants over each saddle, with Eckart's tunnelling. That is in series with their meeting, as hard spheres 5 Å across, and with the products' parting, by detailed balance with such a meeting (or for a single product, with its falling apart at kT/h). They're forward rates, in the limit of high pressure, with any complex in a steady state. An error of 10 kJ/mol changes one eightfold at 300 °C. The shared entropies' error can be tenfold too, and isn't in the spread."}, "known_errors": ["Against measurements on small molecules, ωB97M-V missed three of our five marks. Its reaction enthalpies are off by 7 kJ/mol on average (8%) in 27 cases with no transition metal, which passed, and by 20 (24%) in 14 with one, which missed. Its 16 rates of abstraction are off threefold on average, which passed. Its 12 other rates are off twentyfold, and their changes between like cases by 106%, which missed. The worst are its only two of transition metals: Ti(NMe2)4 with NH3 is ten million times too slow, for no known reason, and Fe(CO)4 with H2, which changes spin, 20,000 times too fast. Its 20 activation energies are off by 7 kJ/mol (42%), which missed. In that order CCSD(T), which lacks that Ti case, is off by 6%, 16%, elevenfold, eightfold and 21%. Four more cases have no calculated rate. Nearly all the rates are of silanes and germanes, and none is of Mo, W, Ru, Rh or Ir, nor of an exchange between centres, a silylation, an addition to an oxo or a transfer of O.", "In 47 random cases with a rate, most of them small, a separate search from other random starts gave one over ten times higher in 1 (2%), by 300,000 times, and over ten times lower in 2.", "DFT refines only the potential's lowest saddle for a stage, unless that fails. "], "molecules": {"Al(CH3O)(CH3)Cl": {"spin": "singlet", "reacting_bonds": ["Al–C 1.93 Å, order 1.13"], "charges_e": ["Al +0.61"], "dipole_D": 1.05, "symmetry_number": 1}, "CH3OH": {"spin": "singlet", "reacting_bonds": ["H–O 0.96 Å, order 0.98"], "dipole_D": 1.78, "symmetry_number": 1}, "Al(CH3O)2Cl": {"spin": "singlet", "reacting_bonds": ["Al–O 1.67 Å, order 1.22"], "charges_e": ["Al +0.67"], "dipole_D": 0.19, "symmetry_number": 2}, "CH4": {"spin": "singlet", "reacting_bonds": ["H–C 1.10 Å, order 1.00"], "dipole_D": 0.0, "symmetry_number": 12}}, "reaction_enthalpy_at_298_K_kJ_mol": {"ωB97M-V": -120.3, "PW6B95-D3(BJ)": -123.1, "PBE0-D3(BJ)": -115.2, "r²SCAN-D4": -125.5, "CCSD(T)": -124.5, "range": "10.3 kJ/mol, 8% of their mean size", "signs": "agree"}, "of_which_zero_point_kJ_mol": 0.1, "reaction_entropy_at_298_K_J_mol_K": -33.9, "ωB97M-V_reaction_free_energy_at_1_bar_kJ_mol": {"100 °C": -107.4, "200 °C": -103.4, "300 °C": -99.2, "400 °C": -95.0}, "paths": [{"whole_spin": "singlet", "tries": 176, "path": "The lowest found. A lower one may exist.", "stages": [{"saddle_between": "the reactants' complex and the products' complex, by descents on the potential, whose saddle is like this one", "imaginary_mode_cm-1": "1345i", "enthalpy_over_the_free_reactants_at_298_K_kJ_mol": {"ωB97M-V": -12.7, "PW6B95-D3(BJ)": -12.1, "PBE0-D3(BJ)": -21.5, "r²SCAN-D4": -32.1, "CCSD(T)": -10.5, "range": "21.6 kJ/mol, 121% of their mean size", "signs": "agree"}, "of_which_zero_point_kJ_mol": -4.6, "entropy_at_298_K_J_mol_K": -164.9, "parting": ["Al–C 2.09 Å, order 0.71", "H–O 1.22 Å, order 0.41"], "forming": ["Al–O 1.82 Å, order 0.72", "H–C 1.45 Å, order 0.40"], "other_bonds_between_the_two": ["Al–H 1.79 Å, order 0.16"], "charge_on_the_first_reactants_atoms_e": -0.04, "structure_Å": "Al 0.00 0.00 0.00; C -1.50 1.32 0.63; H -0.97 1.49 1.59; H -2.56 1.24 0.92; H -1.39 2.22 0.01; C 2.52 0.75 -1.06; H 2.96 0.14 -0.25; H 2.93 1.77 -0.98; H 2.85 0.32 -2.02; O 1.12 0.79 -0.99; Cl 0.77 -1.19 1.57; C -1.90 -2.16 -0.53; H -1.18 -2.90 -0.93; H -2.03 -2.34 0.55; H -2.87 -2.29 -1.05; O -1.41 -0.85 -0.78; H -1.78 0.10 -0.11"}], "lowest_complexes_found": [{"what": "the reactants' complex", "enthalpy_over_the_free_reactants_at_298_K_kJ_mol": {"ωB97M-V": -96.9, "PW6B95-D3(BJ)": -92.8, "PBE0-D3(BJ)": -93.5, "r²SCAN-D4": -97.8, "range": "5.0 kJ/mol, 5% of their mean size", "signs": "agree"}, "entropy_at_298_K_J_mol_K": -157.7, "parting": ["Al–C 1.94 Å, order 1.11", "H–O 0.97 Å, order 0.93"], "forming": ["Al–O 1.97 Å, order 0.49", "H–C 3.27 Å, order 0.00"], "charge_on_the_first_reactants_atoms_e": -0.3}]}], "rates": {"°C": [100, 200, 300, 400], "log10_rate_constant_cm3_per_molecule_and_s": {"ωB97M-V": [-13.3, -13.6, -13.7, -13.8], "PW6B95-D3(BJ)": [-13.4, -13.7, -13.8, -13.8], "PBE0-D3(BJ)": [-12.1, -12.6, -12.9, -13.1], "r²SCAN-D4": [-10.6, -11.4, -12.0, -12.3], "CCSD(T)": [-13.6, -13.8, -13.9, -14.0], "range": [3.0, 2.4, 1.9, 1.7]}, "ωB97M-V_log10_chance_per_collision": [-4.0, -4.3, -4.5, -4.6], "ωB97M-V_limited_at_300_°C_by": "a saddle", "ωB97M-V_tunnelling_factor_at_the_highest_saddle": [1.0, 1.0, 1.0, 1.0]}, "doubts": ["Some of these results are doubtful; see the notes after them."], "notes_on_the_results": {"doubts": ["Its highest saddle lies below the free reactants in electronic energy, where transition-state theory overstates the rate. No barrier was sought on the way into the complex before it."]}, "run_times": ["search over shapes, conformers and spins, with the learned potential OrbMol-v2, 4 runs (5 to 12 atoms): 9 to 40 s each on 4 vCPUs (AMD EPYC, Intel Xeon).", "ωB97X-D3(BJ) relaxations and vibrations, and single points in four functionals, in PySCF, 2 runs (11 to 12 atoms): 217 to 267 s each on 8 vCPUs (AMD EPYC).", "ωB97X-D3(BJ) relaxations and vibrations, and single points in four functionals, in PySCF, 2 runs (5 to 6 atoms): 15 to 31 s each on 4 vCPUs (AMD EPYC).", "search for a reaction's path, with the learned potential OrbMol-v2, 2 runs (17 atoms): 318 to 520 s each on 16 vCPUs (AMD EPYC, Intel Xeon).", "ωB97X-D3(BJ) saddle search and vibrations, and single points in four functionals, in PySCF (17 atoms): 1,051 s on 8 vCPUs (AMD EPYC).", "ωB97X-D3(BJ) relaxation of a complex, its vibrations, and single points in four functionals, in PySCF (17 atoms): 574 s on 8 vCPUs (AMD EPYC).", "CCSD(T) in a triple-zeta basis, and MP2 in that and a quadruple-zeta one, in PySCF, 2 runs (12 to 17 atoms): 403 to 3,168 s each on 16 vCPUs (AMD EPYC, Intel Xeon).", "CCSD(T) in a triple-zeta basis, and MP2 in that and a quadruple-zeta one, in PySCF (11 atoms): 421 s on 8 vCPUs (AMD EPYC).", "CCSD(T) in a triple-zeta basis, and MP2 in that and a quadruple-zeta one, in PySCF, 2 runs (5 to 6 atoms): 7 to 21 s each on 4 vCPUs (AMD EPYC)."]}